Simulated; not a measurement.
{"series": "Wet etching by OH⁻, with 1 further water molecule: Si(GeH₃)–GeH₃, with H or OH on the centre", "what_changes": "the number of OH groups on the centre", "about": "These values are gathered from the members' own records, and the series may have further members that aren't given here. A pair of members is compared in the methods that have both. The methods disagree on it if two put it in opposite orders, each by more than any stated margin, and it's otherwise too close to tell if one is within that margin. Signs are counted likewise. A percentage is null where the mean size is within the margin. Agreement between methods doesn't show that they're right.", "quantities": [{"quantity": "the free-energy barrier at 25 °C, in kJ/mol, as the largest rise from the separate reactants, their complex or an intermediate", "methods_and_checks": ["Each cluster is a free molecule, whose name gives the bond that breaks after a dash, or as atoms 1 and 2 of its SMILES, and one step's rate isn't a film's etch rate. The functionals' values are def2-TZVPD single points by PySCF 2.15.1, in SMD water unless another continuum is named, on B3LYP-D4's structures, which a learned potential proposed, and with B3LYP-D4's vibrations. Any CCSD(T) is Psi4 1.11's DLPNO, with MP2's correction to the basis limit and ωB97M-V's solvation. The separate reactants are the cluster alone, and the etchant with its waters, each at 1 mol/L but for water, which is pure. Every method's barrier is along the path whose top is the lowest found by ωB97M-V, though it may start from a minimum beside that path, and every method's highest free energy is on that same path, which needn't be the lowest by the other methods. These calculations missed their check against measurements. ωB97M-V's barriers are 13 kJ/mol (17%) off on average for molecules in water, and order 49 of 53 clearly different pairs rightly, but its differences are about as far off as the measured ones are large. Against films' etch rates it's 27 kJ/mol (30%) off for Si, Ge and their compounds, and 44 (54%) too low for metals' oxides. It orders only 24 of 35 clear pairs of films rightly, and wrongly makes nitride faster than silica in dilute HF, and Ge slower than Si in H₂O₂.", "The continuum alone hydrates a small ion too weakly, so with few waters the separate reactants lie too high, by tens of kJ/mol where there are none, and the levels above them are too low. The barrier can still be much higher, with so little water to carry a proton or hydrate the group that leaves.", "Water's own path also runs in such a bath, so a barrier above water's doesn't mean that this etchant slows the step."], "members": [{"member": "SiH₂(GeH₃)–GeH₃", "note": "Associative.", "ωB97M-V": 38.7, "PBE0-D3(BJ)": 42.9, "r²SCAN-D4": 37.9, "LC-ωPBE-D3(BJ)": 44.7, "CCSD(T)": 44.6, "ωB97M-V in C-PCM": 31.7}, {"member": "Si(GeH₃)(OH)₂–GeH₃", "note": "Associative.", "ωB97M-V": 51.7, "PBE0-D3(BJ)": 57.3, "r²SCAN-D4": 54.9, "LC-ωPBE-D3(BJ)": 52.0, "ωB97M-V in C-PCM": 50.7}], "agreement": {"margin": 4.0, "all methods": {"on_each_member's_sign": {"agree": 2, "disagree": 0}, "on_each_pair's_order": {"agree": 1, "disagree": 0}}, "PBE0-D3(BJ) against ωB97M-V": {"on_each_member's_sign": {"agree": 2, "disagree": 0}, "on_each_pair's_order": {"agree": 1, "disagree": 0}, "mean_difference": 4.9, "mean_absolute_difference_as_percent_of_the_mean_size": 10.8, "mean_absolute_difference_in_changes_between_members_as_percent_of_their_mean_size": 10.8}, "r²SCAN-D4 against ωB97M-V": {"on_each_member's_sign": {"agree": 2, "disagree": 0}, "on_each_pair's_order": {"agree": 1, "disagree": 0}, "mean_difference": 1.2, "mean_absolute_difference_as_percent_of_the_mean_size": 4.4, "mean_absolute_difference_in_changes_between_members_as_percent_of_their_mean_size": 30.8}, "LC-ωPBE-D3(BJ) against ωB97M-V": {"on_each_member's_sign": {"agree": 2, "disagree": 0}, "on_each_pair's_order": {"agree": 1, "disagree": 0}, "mean_difference": 3.15, "mean_absolute_difference_as_percent_of_the_mean_size": 7.0, "mean_absolute_difference_in_changes_between_members_as_percent_of_their_mean_size": 43.8}, "ωB97M-V in C-PCM against ωB97M-V": {"on_each_member's_sign": {"agree": 2, "disagree": 0}, "on_each_pair's_order": {"agree": 1, "disagree": 0}, "mean_difference": -4.0, "mean_absolute_difference_as_percent_of_the_mean_size": 8.8, "mean_absolute_difference_in_changes_between_members_as_percent_of_their_mean_size": 46.2}}}, {"quantity": "the path's highest free energy above the separate reactants at 25 °C, in kJ/mol", "methods_and_checks": ["Each cluster is a free molecule, whose name gives the bond that breaks after a dash, or as atoms 1 and 2 of its SMILES, and one step's rate isn't a film's etch rate. The functionals' values are def2-TZVPD single points by PySCF 2.15.1, in SMD water unless another continuum is named, on B3LYP-D4's structures, which a learned potential proposed, and with B3LYP-D4's vibrations. Any CCSD(T) is Psi4 1.11's DLPNO, with MP2's correction to the basis limit and ωB97M-V's solvation. The separate reactants are the cluster alone, and the etchant with its waters, each at 1 mol/L but for water, which is pure. Every method's barrier is along the path whose top is the lowest found by ωB97M-V, though it may start from a minimum beside that path, and every method's highest free energy is on that same path, which needn't be the lowest by the other methods. These calculations missed their check against measurements. ωB97M-V's barriers are 13 kJ/mol (17%) off on average for molecules in water, and order 49 of 53 clearly different pairs rightly, but its differences are about as far off as the measured ones are large. Against films' etch rates it's 27 kJ/mol (30%) off for Si, Ge and their compounds, and 44 (54%) too low for metals' oxides. It orders only 24 of 35 clear pairs of films rightly, and wrongly makes nitride faster than silica in dilute HF, and Ge slower than Si in H₂O₂.", "The continuum alone hydrates a small ion too weakly, so with few waters the separate reactants lie too high, by tens of kJ/mol where there are none, and the levels above them are too low. The barrier can still be much higher, with so little water to carry a proton or hydrate the group that leaves.", "Water's own path also runs in such a bath, so a barrier above water's doesn't mean that this etchant slows the step."], "members": [{"member": "SiH₂(GeH₃)–GeH₃", "ωB97M-V": 38.7, "PBE0-D3(BJ)": 42.9, "r²SCAN-D4": 37.9, "LC-ωPBE-D3(BJ)": 44.7, "CCSD(T)": 44.6, "ωB97M-V in C-PCM": 31.7}, {"member": "Si(GeH₃)(OH)₂–GeH₃", "ωB97M-V": 22.6, "PBE0-D3(BJ)": 24.9, "r²SCAN-D4": 16.6, "LC-ωPBE-D3(BJ)": 29.2, "ωB97M-V in C-PCM": 2.7}], "agreement": {"margin": 4.0, "all methods": {"on_each_member's_sign": {"agree": 1, "disagree": 0, "too_close_to_tell": 1}, "on_each_pair's_order": {"agree": 1, "disagree": 0}}, "PBE0-D3(BJ) against ωB97M-V": {"on_each_member's_sign": {"agree": 2, "disagree": 0}, "on_each_pair's_order": {"agree": 1, "disagree": 0}, "mean_difference": 3.25, "mean_absolute_difference_as_percent_of_the_mean_size": 10.6, "mean_absolute_difference_in_changes_between_members_as_percent_of_their_mean_size": 11.8}, "r²SCAN-D4 against ωB97M-V": {"on_each_member's_sign": {"agree": 2, "disagree": 0}, "on_each_pair's_order": {"agree": 1, "disagree": 0}, "mean_difference": -3.4, "mean_absolute_difference_as_percent_of_the_mean_size": 11.1, "mean_absolute_difference_in_changes_between_members_as_percent_of_their_mean_size": 32.3}, "LC-ωPBE-D3(BJ) against ωB97M-V": {"on_each_member's_sign": {"agree": 2, "disagree": 0}, "on_each_pair's_order": {"agree": 1, "disagree": 0}, "mean_difference": 6.3, "mean_absolute_difference_as_percent_of_the_mean_size": 20.6, "mean_absolute_difference_in_changes_between_members_as_percent_of_their_mean_size": 3.7}, "ωB97M-V in C-PCM against ωB97M-V": {"on_each_member's_sign": {"agree": 1, "disagree": 0, "too_close_to_tell": 1}, "on_each_pair's_order": {"agree": 1, "disagree": 0}, "mean_difference": -13.5, "mean_absolute_difference_as_percent_of_the_mean_size": 43.9, "mean_absolute_difference_in_changes_between_members_as_percent_of_their_mean_size": 80.1}}}]}